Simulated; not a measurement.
{"formula": "LaGdS3", "space_group": "Pnma", "property": "altermagnetism and spin splitting", "method": {"name": "r²SCAN", "program": "dft", "known_error": "Its classing of a given order agreed with a second analysis for all 137 antiferromagnets in our tests, so it is as sure as the calculated order and structure."}, "notes": ["These values belong to the calculated collinear order, which may well not be the real one, and another order would have others.", "The remaining notes are on the crystal's structure and ground state.", "The gap in r²SCAN is typically 20 to 30% too narrow, by our tests.", "r²SCAN can choose the wrong magnetic order, or give one to a crystal that really has none."], "structure": {"cell": {"a": 7.502, "b": 4.079, "c": 15.554}, "sites": [["La", "4c", 0.1432, 0.25, 0.2008], ["Gd", "4c", 0.2693, 0.25, 0.9562], ["S", "4c", 0.0127, 0.25, 0.3952], ["S", "4c", 0.1506, 0.25, 0.784], ["S", "4c", 0.3725, 0.25, 0.5615]], "relaxed_in": "r²SCAN", "starting_structure": "a guess, made by putting other elements into another crystal's structure, and relaxing or resizing it with learned potentials"}, "values": {"is_altermagnet": false, "largest_spin_moment_within_a_sphere_μB": 6.97, "best_other_order_less_best_altermagnet_meV_per_magnetic_atom": -1.3}, "ground_state": {"method": "r²SCAN", "program": "dft", "energy_above_hull_meV_per_atom": 0, "magnetic_order": "antiferromagnetic"}, "notes_on_the_results": {"notes": ["In the calculated order, spins are parallel out to 4.08 Å, and opposed in all of the Gd–Gd pairs at 4.24 Å and in none at 4.73 Å. The real crystal's pattern can be another.", "It isn't an altermagnet, since a translation takes one spin's atoms to the other's, which makes the two spins' bands the same at every k-point. Of the orders that were searched, the best altermagnet lies 1.3 meV per Gd higher. That compares the best order of each sort on the structure and k-points of the search's rougher runs, and so leaves out what each gains by relaxing."]}}